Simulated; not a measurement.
{"formula": "Fr2NaGdBr6", "space_group": "Fm-3m", "property": "magnetic ground state among collinear orders", "method": {"name": "r²SCAN+rVV10", "program": "dft", "known_error": "On compounds whose moments are Gd's in our tests, it told rightly whether a magnet has a net moment or is an antiferromagnet in 74 of 88, and gave a net moment to 14 of the 68 antiferromagnets."}, "notes": ["The moments are spins alone, and a site's is that within a sphere whose radius is about 0.4 of its atom's shortest bond.", "The values with spin–orbit coupling rest on a further run, with no atom moved and the spins started along c. All the others leave it out.", "Nearly all the compounds of Fr from which the hull is built are copies of like elements' compounds, so a missing competing phase is likelier than usual.", "The gap of a halide in r²SCAN+rVV10 is typically 25 to 35% too narrow, by our tests.", "With spin–orbit coupling a gap in r²SCAN+rVV10 is usually too narrow, so it needn't be nearer the real one than the gap without."], "caution": "Some of these results are doubtful; see the notes after them.", "values": {"magnetic_order": "ferromagnetic", "kind_of_order_is_decided_in_this_method": false, "net_moment_μB_per_formula_unit": 7.0, "magnetisation_T": 0.23, "site_moments_μB": {"Gd": 6.96}, "with_spin_orbit": {"sizes_of_spin_moments_μB": {"Gd": 6.94}, "net_spin_moment_μB_per_formula_unit": 6.97}, "without_it_on_the_same_k_points": {"sizes_of_spin_moments_μB": {"Gd": 6.96}, "net_spin_moment_μB_per_formula_unit": 7.0}, "list_of_orders": [{"order": "spins opposed in 2/3 of the Gd–Gd pairs at 7.99 Å", "energy_meV_per_magnetic_atom": -0.1}, {"order": "spins opposed in half of the Gd–Gd pairs at 7.99 Å", "energy_meV_per_magnetic_atom": 0.0}, {"order": "parallel spins", "energy_meV_per_magnetic_atom": 0}]}, "structure": {"cell": {"a": 11.306}, "sites": [["Fr", "8c", 0.25, 0.25, 0.25], ["Na", "4a", 0, 0, 0], ["Gd", "4b", 0.5, 0.5, 0.5], ["Br", "24e", 0.2525, 0, 0]], "relaxed_in": "r²SCAN+rVV10", "starting_structure": "a guess, made by putting other elements into another crystal's structure, with its cell estimated from like compounds, by learned potentials and a fit to DFT's volumes"}, "ground_state": {"method": "r²SCAN+rVV10", "program": "dft", "energy_above_hull_meV_per_atom": 0}, "notes_on_the_results": {"notes": ["By their coarse meshes of k-points, the list's energies can be several meV off.", "The magnetic order is undecided, since the lowest states are too close to rank with confidence. One of them has opposed spins and no net moment, and the values are for another. The spins lie 8.0 Å or more apart and hardly couple, so they would be paramagnetic at all but the lowest temperatures.", "No state is clearly lower than this one, of those found from three collinear starts. The list's distances and energies, per Gd, are from rougher runs with fewer k-points, on the structure relaxed from parallel spins. With the full k-points, and relaxed only where that promised a gain, the best other state lies 0.1 meV per Gd lower. That is so slight that parallel spins are shown by convention."]}}